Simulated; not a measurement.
{"series": "Wet etching of SiH(SiH₃)₂–F, with 3 further water molecules", "what_changes": "the etchant", "about": "These values are gathered from the members' own records, and the series may have further members that aren't given here. A pair of members is compared in the methods that have both. The methods disagree on it if two put it in opposite orders, each by more than any stated margin, and it's otherwise too close to tell if one is within that margin. Signs are counted likewise. A percentage is null where the mean size is within the margin. Agreement between methods doesn't show that they're right.", "quantities": [{"quantity": "the free-energy barrier at 25 °C, in kJ/mol, as the largest rise from the separate reactants, their complex or an intermediate", "methods_and_checks": ["Each cluster is a free molecule, whose name gives the bond that breaks after a dash, or as atoms 1 and 2 of its SMILES, and one step's rate isn't a film's etch rate. The functionals' values are def2-TZVPD single points by PySCF 2.15.1, in SMD water unless another continuum is named, on B3LYP-D4's structures, which a learned potential proposed, and with B3LYP-D4's vibrations. Any CCSD(T) is Psi4 1.11's DLPNO, with MP2's correction to the basis limit and ωB97M-V's solvation. The separate reactants are the cluster alone, and the etchant with its waters, each at 1 mol/L but for water, which is pure. Every method's barrier is along the path whose top is the lowest found by ωB97M-V, though it may start from a minimum beside that path, and every method's highest free energy is on that same path, which needn't be the lowest by the other methods. These calculations missed their check against measurements. ωB97M-V's barriers are 13 kJ/mol (17%) off on average for molecules in water, and order 49 of 53 clearly different pairs rightly, but its differences are about as far off as the measured ones are large. Against films' etch rates it's 27 kJ/mol (30%) off for Si, Ge and their compounds, and 44 (54%) too low for metals' oxides. It orders only 24 of 35 clear pairs of films rightly, and wrongly makes nitride faster than silica in dilute HF, and Ge slower than Si in H₂O₂.", {"for": ["OH⁻", "H₃O⁺ (hydrolysis)", "water, helped by HF"], "about": "Water's own path also runs in such a bath, so a barrier above water's doesn't mean that this etchant slows the step."}, {"for": ["H₃O⁺ (hydrolysis)"], "about": "H₃O⁺ has to stay beside the bond, and one of its own few waters attacks, so its barrier is probably higher than in a bath. "}], "members": [{"member": "water", "note": "Associative.", "ωB97M-V": 68.8, "PBE0-D3(BJ)": 64.2, "r²SCAN-D4": 57.3, "LC-ωPBE-D3(BJ)": 65.4, "CCSD(T)": 86.7, "ωB97M-V in C-PCM": 78.9}, {"member": "OH⁻", "note": "Associative. Its record lists a doubt.", "ωB97M-V": 33.8, "PBE0-D3(BJ)": 38.0, "r²SCAN-D4": 33.5, "LC-ωPBE-D3(BJ)": 37.8, "CCSD(T)": 41.6, "ωB97M-V in C-PCM": 35.8}, {"member": "H₃O⁺ (hydrolysis)", "note": "Associative.", "PBE0-D3(BJ)": 87.0, "r²SCAN-D4": 84.8, "LC-ωPBE-D3(BJ)": 85.9, "CCSD(T)": 99.6, "ωB97M-V in C-PCM": 91.8}, {"member": "water, helped by HF", "note": "Direct.", "ωB97M-V": 67.2, "PBE0-D3(BJ)": 66.4, "r²SCAN-D4": 60.3, "LC-ωPBE-D3(BJ)": 62.9, "CCSD(T)": 85.7, "ωB97M-V in C-PCM": 78.7}]}, {"quantity": "the path's highest free energy above the separate reactants at 25 °C, in kJ/mol", "methods_and_checks": ["Each cluster is a free molecule, whose name gives the bond that breaks after a dash, or as atoms 1 and 2 of its SMILES, and one step's rate isn't a film's etch rate. The functionals' values are def2-TZVPD single points by PySCF 2.15.1, in SMD water unless another continuum is named, on B3LYP-D4's structures, which a learned potential proposed, and with B3LYP-D4's vibrations. Any CCSD(T) is Psi4 1.11's DLPNO, with MP2's correction to the basis limit and ωB97M-V's solvation. The separate reactants are the cluster alone, and the etchant with its waters, each at 1 mol/L but for water, which is pure. Every method's barrier is along the path whose top is the lowest found by ωB97M-V, though it may start from a minimum beside that path, and every method's highest free energy is on that same path, which needn't be the lowest by the other methods. These calculations missed their check against measurements. ωB97M-V's barriers are 13 kJ/mol (17%) off on average for molecules in water, and order 49 of 53 clearly different pairs rightly, but its differences are about as far off as the measured ones are large. Against films' etch rates it's 27 kJ/mol (30%) off for Si, Ge and their compounds, and 44 (54%) too low for metals' oxides. It orders only 24 of 35 clear pairs of films rightly, and wrongly makes nitride faster than silica in dilute HF, and Ge slower than Si in H₂O₂.", {"for": ["OH⁻", "H₃O⁺ (hydrolysis)", "water, helped by HF"], "about": "Water's own path also runs in such a bath, so a barrier above water's doesn't mean that this etchant slows the step."}, {"for": ["H₃O⁺ (hydrolysis)"], "about": "H₃O⁺ has to stay beside the bond, and one of its own few waters attacks, so its barrier is probably higher than in a bath. "}], "members": [{"member": "water", "ωB97M-V": 68.8, "PBE0-D3(BJ)": 64.2, "r²SCAN-D4": 57.3, "LC-ωPBE-D3(BJ)": 65.4, "CCSD(T)": 86.7, "ωB97M-V in C-PCM": 78.9}, {"member": "OH⁻", "ωB97M-V": 33.8, "PBE0-D3(BJ)": 38.0, "r²SCAN-D4": 33.5, "LC-ωPBE-D3(BJ)": 37.8, "CCSD(T)": 41.6, "ωB97M-V in C-PCM": 35.8}, {"member": "H₃O⁺ (hydrolysis)", "PBE0-D3(BJ)": 87.0, "r²SCAN-D4": 84.8, "LC-ωPBE-D3(BJ)": 85.9, "CCSD(T)": 99.6, "ωB97M-V in C-PCM": 91.8}, {"member": "water, helped by HF", "ωB97M-V": 67.2, "PBE0-D3(BJ)": 66.4, "r²SCAN-D4": 60.3, "LC-ωPBE-D3(BJ)": 62.9, "CCSD(T)": 85.7, "ωB97M-V in C-PCM": 78.7}]}]}